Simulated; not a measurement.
{"formula": "RbCuH2", "space_group": "Fddd", "property": "effective masses", "method": {"name": "r²SCAN without spin–orbit coupling or phonons, as the bare bands' conductivity masses, averaged over each edge's carriers at 300 K", "program": "The DFT code and BoltzTraP2 26.3.1", "known_error": "In our tests against HSE06 with spin–orbit coupling, r²SCAN's mean masses were 8% off for the electrons of 12 semiconductors and 13% off for the holes of nine, which were mostly too light."}, "notes": ["A carrier's mass is the harmonic mean over directions.", "The distance to the next band is the least at one k-point, among the states within 0.1 eV of the edge.", "Coordinates of k are in the reciprocal axes of the conventional cell.", "The remaining notes are on the crystal's structure and ground state.", "The gap in r²SCAN is typically 20 to 30% too narrow, by our tests."], "values": {"electron_mass_mₑ": 0.43, "electron_masses_by_direction_mₑ": {"along a": 0.26, "along b": 0.52, "along c": 0.78}, "electron_density_of_states_mass_mₑ": 0.74, "effective_density_of_conduction_states_at_300_K_per_cm3": 1.6e+19, "conduction_bottom_at": "near k = (0.5, 0, 0)", "distance_to_the_next_conduction_band_eV": 0.84, "hole_mass_mₑ": 1.3, "hole_masses_by_direction_mₑ": {"along a": 0.56, "along c": 2.7, "along b": 10}, "hole_density_of_states_mass_mₑ": 3.2, "effective_density_of_valence_states_at_300_K_per_cm3": 1.4e+20, "valence_top_at": "near k = (0.53, 0, 0)", "distance_to_the_next_valence_band_eV": 0.03}, "structure": {"origin_choice": 2, "cell": {"a": 4.662, "b": 11.519, "c": 20.807}, "sites": [["Rb", "16g", 0.125, 0.125, 0.2973], ["Cu", "8a", 0.125, 0.125, 0.125], ["Cu", "8b", 0.125, 0.125, 0.625], ["H", "32h", 0.1234, 0.2963, 0.4162]], "relaxed_in": "r²SCAN", "starting_structure": "a guess, made by putting other elements into another crystal's structure, and relaxing or resizing it with learned potentials"}, "ground_state": {"method": "r²SCAN", "program": "dft", "energy_above_hull_meV_per_atom": 0, "magnetic_order": "none"}, "run_times": {"this_property": ["r²SCAN single point with band energies, 6 runs (16 atoms, 48 k-points): from 5 s (bands at 48 k-points) to 14 s (bands at 320 k-points) on 16 vCPUs (Intel Xeon), summing to 63 s.", "r²SCAN single point with band energies (16 atoms, 48 k-points, bands at 1 k-point): 9 s on 4 vCPUs (Intel Xeon).", "BoltzTraP2, band interpolation and Boltzmann transport (16 atoms, 5 bands, 649 irreducible k-points): 15 s on 4 vCPUs (AMD EPYC).", "Together these used 18 vCPU-minutes."]}}